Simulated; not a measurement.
{"property": "how strain changes a point defect's energies", "host": "α-Al2O3", "formula": "Al2O3", "defect": "Hf on a site of Al paired with Si on a site of Al", "symbol": "Hf_Al–Si_Al", "method": "Plane-wave PAW DFT, in a supercell of 190 sites with one k-point away from Γ, Gaussian smearing of 0.01 eV and no symmetry, at 0 K and without vibrations, dispersion or spin–orbit coupling. Each charge starts from its own lowest site, structure and spin, which a search of many sites, rebonded shapes and random moves had found in r²SCAN and HSE06, without strain and with an older build. HSE06 relaxed the atoms to 0.005 eV/Å without strain, and to 0.01 at each strain of the series. DD-r²SCAN and r²SCAN each moved the atoms again, without strain. Each method has its own lattice and elastic constants, and its cutoff's middle is 510 eV in HSE06, 570 eV in DD-r²SCAN and 570 eV in r²SCAN. DD-r²SCAN is a dielectric-dependent global hybrid on r²SCAN, whose 32.2% of exact exchange is the inverse of r²SCAN's optical permittivity. G₀W₀ gives only the slope of the host's gap, on r²SCAN's orbitals and lattice and among 4×4×4 k-points. Each relaxed cell was searched for lower electronic states. A strained one starts from the unstrained structure and magnetic order, so another form may come lower under strain. Dipoles come from the stress less the perfect supercell's, averaged over the defect's own symmetry. Charged formation energies have Kumagai and Oba's correction, with r²SCAN's static permittivity and its slope in the strain. Their dipoles take the band edge's own slope, in place of the program's estimated offset.", "known_error": "Against measurements, and as a share of their mean size, HSE06 missed the volumes of 12 dopants in Si, Ge, GaAs and diamond by 20% on average, the pressure shifts of 16 levels in Si, Ge, GaAs and InP by 19%, and the traceless dipoles of 6 defects in Si and diamond by 26%, with every clear sign right. Most of those levels' shifts are largely the band's own. No other host was checked, and so no oxide or nitride.", "definitions": "Strain and stress are positive in tension. The conventional cell's a lies along x and its b in the plane of x and y, and tensors are listed as xx, yy, zz, yz, xz and xy. The elastic dipole is minus the formation energy's slope in the strain, with the atoms' chemical potentials fixed. The relaxation volume is that energy's slope in the pressure, where 1 Å³ is 6.24 meV/GPa. It's the crystal's change of volume at a fixed number of sites. An atom's listed neighbours are only its nearest, and may leave out bonds that are over about a tenth longer. A charged defect's values depend on where its electrons go, and have the Fermi level tied to the valence band's top unless they name the conduction band. Where a strain splits either edge, dipoles and slopes take its mean, while the series takes the highest valence state and the lowest conduction one. Under biaxial strain the crystal is a film on the named plane with a free face, and under uniaxial stress a bar along the named direction with free sides, both by linear elasticity. Slopes are for the printed orientation under each equivalent plane or direction. The series takes at each sign the one that lowers the energy most, as if the defect could turn. Each charge is oriented and turned by itself, so the difference of two charges' printed slopes needn't be a level's. The values hold only for the printed form and its copies under the host's symmetry. Any form on an unlike site or along an unlike bond wasn't strained, though it can lie close in energy and have slopes of the other sign.", "notes": ["At the charge +2: In the search this pair lay above its separated parts at every Fermi level, so it isn't bound, and would last only while they can't move.", "By the search it can also take the charge -4, at which it wasn't strained."], "host_crystal": {"space_group": "R-3c", "a_b_c_Å": {"HSE06": [4.753, 4.753, 12.98], "DD-r²SCAN": [4.719, 4.719, 12.89], "r²SCAN": [4.759, 4.759, 12.996]}, "volume_per_atom_Å3": {"HSE06": 8.46, "DD-r²SCAN": 8.29, "r²SCAN": 8.5}, "bulk_modulus_GPa": {"HSE06": 258, "DD-r²SCAN": 277, "r²SCAN": 255}, "elastic_constants_in_HSE06_GPa": {"C11": 500, "C12": 166, "C13": 121, "C14": 21, "C24": -21, "C33": 503, "C44": 150, "C56": 21, "C66": 167}, "band_gap_eV": {"HSE06": 8.17, "DD-r²SCAN": 10.51, "r²SCAN": 7.15}, "gap_under_pressure_meV_per_GPa": {"HSE06": 51.3, "DD-r²SCAN": 50.2, "r²SCAN": 49.6, "G₀W₀": 56.8}, "dipole_to_add_per_unit_charge_for_the_conduction_band_in_HSE06_eV": [17.6, 17.6, 5.3, 0.0, 0.0, 0.0]}, "states": [{"charge": 2, "net_spin_μB": 0, "structure_in_HSE06": {"point_group_within_0.1_Å": "1", "in_words": "One Si has 6 O at 1.75 to 1.87 Å, and lies on a site of Al, which in the perfect crystal has 6 neighbours at a mean 1.91 Å. One Hf has 6 O at 1.97 to 2.12 Å and 1 Al at 2.84 Å, and lies on a site of Al, which in the perfect crystal has 6 neighbours at a mean 1.91 Å.", "nearest_atoms_Å": ["Hf -1.21 0.72 0.83", "Si 1.21 -0.72 -0.84", "O 0.60 0.68 0.00", "O 2.73 -0.77 0.04", "O 0.31 -1.97 0.05", "O 1.87 -1.90 -2.02", "O 1.88 0.53 -2.04", "O -0.25 -0.67 -2.00", "O -2.22 2.23 0.07", "O -2.02 -0.91 0.07", "O -0.42 1.98 2.31", "O -2.72 0.74 2.31", "O -0.50 -0.62 2.31", "Al -1.22 0.70 3.67"]}, "Bader_charges_and_volumes_in_HSE06": "Si +3.31 e and 2.6 Å³; Hf +2.74 e and 9.2 Å³; the perfect host's Al +2.59 e and 3.1 Å³; the perfect host's O -1.72 e and 12.0 Å³", "elastic_dipole_eV": {"HSE06": [8.8, 9.2, 22.9, 0.7, -0.2, -1.4], "DD-r²SCAN": [9.6, 10.1, 23.6, 0.8, -0.2, -1.5], "r²SCAN": [8.8, 9.2, 23.1, 0.7, -0.2, -1.4]}, "relaxation_volume_Å3": {"HSE06": 8.7, "DD-r²SCAN": 8.5, "r²SCAN": 8.8}, "relaxation_volume_with_the_Fermi_level_at_the_conduction_band_Å3": {"HSE06": 25.1, "DD-r²SCAN": 24.6, "r²SCAN": 24.7}, "slopes_of_the_formation_energy": {"meV_per_%_of_biaxial_strain": {"(0 0 1)": {"HSE06": -70, "DD-r²SCAN": -83, "r²SCAN": -72}}, "meV_per_%_of_strain_under_uniaxial_stress": {"[1 0 0]": {"HSE06": -20, "DD-r²SCAN": -25, "r²SCAN": -21}, "[0 1 0]": {"HSE06": -42, "DD-r²SCAN": -48, "r²SCAN": -43}, "[1 1 0]": {"HSE06": -12, "DD-r²SCAN": -15, "r²SCAN": -12}}}}, {"charge": 0, "net_spin_μB": 0, "structure_in_HSE06": {"point_group_within_0.1_Å": "3", "in_words": "One Hf has 6 O at 2.02 to 2.17 Å, 1 Si at 2.52 Å and 3 Al at 2.89 Å, and lies 0.41 Å from a site of Al, which in the perfect crystal has 6 neighbours at a mean 1.91 Å. One Si has 3 O at 1.72 Å, and lies 0.29 Å from a site of Al, which in the perfect crystal has 6 neighbours at a mean 1.91 Å. The host's other largest moves are O by 0.43 Å, O by 0.43 Å and O by 0.43 Å.", "nearest_atoms_Å": ["Hf 0.00 0.00 -1.26", "Si 0.00 0.00 1.26", "O -0.71 1.43 1.89", "O -0.89 -1.33 1.89", "O 1.59 -0.10 1.89", "O 0.95 -1.60 -0.48", "O -1.86 -0.03 -0.48", "O 0.91 1.63 -0.48", "O 1.76 0.14 -2.52", "O -0.76 -1.59 -2.52", "O -1.00 1.45 -2.52", "Al -2.51 1.44 -1.24", "Al 0.01 -2.89 -1.24", "Al 2.50 1.45 -1.24"]}, "Bader_charges_and_volumes_in_HSE06": "Hf +2.53 e and 9.6 Å³; Si +2.04 e and 6.8 Å³", "elastic_dipole_eV": {"HSE06": [28.9, 28.9, 22.7, 0.0, 0.0, 0.0], "DD-r²SCAN": [30.9, 30.9, 23.8, 0.0, 0.0, 0.0], "r²SCAN": [28.7, 28.7, 22.3, 0.0, 0.0, 0.0]}, "relaxation_volume_Å3": {"HSE06": 16.6, "DD-r²SCAN": 16.5, "r²SCAN": 16.6}, "slopes_of_the_formation_energy": {"meV_per_%_of_biaxial_strain": {"(0 0 1)": {"HSE06": -469, "DD-r²SCAN": -504, "r²SCAN": -468}}, "meV_per_%_of_strain_under_uniaxial_stress": {"[1 0 0], [0 1 0], [1 1 0]": {"HSE06": -164, "DD-r²SCAN": -178, "r²SCAN": -165}}}}, {"charge": -2, "net_spin_μB": 0, "structure_in_HSE06": {"point_group_within_0.1_Å": "3", "in_words": "One Hf has 3 O at 1.98 Å, 3 O at 2.23 Å and 1 Si at 2.71 Å, and lies 0.57 Å from a site of Al, which in the perfect crystal has 6 neighbours at a mean 1.91 Å. One Si has 3 O at 1.93 Å, 1 Al at 2.37 Å and 1 Hf at 2.71 Å, and lies 0.64 Å from a site of Al, which in the perfect crystal has 6 neighbours at a mean 1.91 Å. One Al lies between the sites, with 3 O at 1.79 Å and 1 Si at 2.37 Å. A site of Al, which in the perfect crystal has 6 neighbours at a mean 1.91 Å, is empty, with 6 O at 1.97 to 2.05 Å from its middle. The host's other largest moves are O by 0.43 Å, O by 0.43 Å and O by 0.43 Å.", "nearest_atoms_Å": ["Hf 0.00 0.00 -3.43", "Al 0.00 0.00 1.65", "Si 0.00 0.00 -0.72", "O 0.81 -1.59 1.67", "O 0.98 1.50 1.67", "O -1.79 0.10 1.67", "O -0.85 1.72 -0.53", "O -1.07 -1.60 -0.53", "O 1.92 -0.12 -0.53", "O 0.95 -1.61 -2.78", "O -1.87 -0.02 -2.78", "O 0.92 1.63 -2.78", "O -0.76 -1.31 3.87", "O -0.76 1.31 3.87", "O 1.52 0.00 3.87", "O 1.74 0.15 -4.81", "O -0.74 -1.58 -4.81", "O -1.00 1.44 -4.81"]}, "Bader_charges_and_volumes_in_HSE06": "Hf +2.52 e and 9.8 Å³; Si +0.54 e and 12.2 Å³; Al +2.48 e and 3.7 Å³", "elastic_dipole_eV": {"HSE06": [57.0, 57.0, 16.2, 0.0, 0.0, 0.0], "DD-r²SCAN": [60.0, 60.0, 16.6, 0.0, 0.0, 0.0], "r²SCAN": [56.6, 56.6, 15.4, 0.0, 0.0, 0.0]}, "relaxation_volume_Å3": {"HSE06": 26.4, "DD-r²SCAN": 25.8, "r²SCAN": 26.3}, "relaxation_volume_with_the_Fermi_level_at_the_conduction_band_Å3": {"HSE06": 10.0, "DD-r²SCAN": 9.7, "r²SCAN": 10.4}, "slopes_of_the_formation_energy": {"meV_per_%_of_biaxial_strain": {"(0 0 1)": {"HSE06": -1062, "DD-r²SCAN": -1121, "r²SCAN": -1059}}, "meV_per_%_of_strain_under_uniaxial_stress": {"[1 0 0], [0 1 0], [1 1 0]": {"HSE06": -372, "DD-r²SCAN": -395, "r²SCAN": -373}}}}], "levels": [{"transition": "(+2/0)", "notes": ["These charges' lowest forms are different centres, on unlike sites, along unlike axes or with their parts exchanged. So this level and its shifts hold only if the defect can move from one to the other."], "above_the_valence_band_eV": {"HSE06": 5.5, "DD-r²SCAN": 6.73, "r²SCAN": 4.66}, "growth_of_its_distance_from_the_valence_band_meV_per_GPa": {"HSE06": 25, "DD-r²SCAN": 25, "r²SCAN": 24}, "growth_of_its_distance_from_the_conduction_band_meV_per_GPa": {"HSE06": 26, "DD-r²SCAN": 26, "r²SCAN": 25}}, {"transition": "(0/-2)", "above_the_valence_band_eV": {"HSE06": 7.4, "DD-r²SCAN": 8.73, "r²SCAN": 6.62}, "growth_of_its_distance_from_the_valence_band_meV_per_GPa": {"HSE06": 31, "DD-r²SCAN": 29, "r²SCAN": 30}, "growth_of_its_distance_from_the_conduction_band_meV_per_GPa": {"HSE06": 21, "DD-r²SCAN": 21, "r²SCAN": 19}}], "agreement_of_the_methods": "Each of the defect's volumes and slopes has 3 methods. Of the 17 that aren't close to zero, they agree on every sign, and their range is a median 6% of the largest size. They agree on the order of the charges' volumes.", "series_in_HSE06": {"hydrostatic_pressure": {"volume_change_%": [-1.5, 0.0, 1.5], "pressure_GPa": [3.99, 0.0, -3.74], "band_gap_eV": [8.369, 8.17, 7.973], "charge_+2": {"change_in_formation_energy_meV": [212, 0, -205], "the_same_at_the_conduction_band_meV": [610, 0, -599], "mean_distance_from_Si_to_its_6_nearest_O_Å": [1.795, 1.802, 1.809], "mean_distance_from_Hf_to_its_6_nearest_O_Å": [2.037, 2.044, 2.05]}, "charge_0": {"change_in_formation_energy_meV": [406, 0, -396], "mean_distance_from_Hf_to_its_6_nearest_O_Å": [2.085, 2.094, 2.103], "mean_distance_from_Si_to_its_3_nearest_O_Å": [1.712, 1.717, 1.722]}, "charge_-2": {"change_in_formation_energy_meV": [639, 0, -634], "mean_distance_from_Hf_to_its_3_nearest_O_Å": [1.971, 1.978, 1.983], "mean_distance_from_Si_to_its_3_nearest_O_Å": [1.92, 1.933, 1.946]}, "(+2/0)_between_different_centres_above_the_valence_band_eV": [5.595, 5.498, 5.402], "(0/-2)_above_the_valence_band_eV": [7.516, 7.4, 7.281]}, "biaxial_strain_on_(0 0 1)": {"strain_%": [-2.0, -1.0, 0.0, 1.0, 2.0], "stress_GPa": [-13.01, -6.29, 0.0, 5.88, 11.37], "volume_change_per_unit_strain": 1.52, "band_gap_eV": [8.594, 8.408, 8.17, 7.843, 7.519], "rise_of_the_valence_top_beyond_its_mean_slope_meV": [222, 88, 0, -2, -6], "charge_+2": {"change_in_formation_energy_meV": [601, 248, 0, -68, -131], "the_same_at_the_conduction_band_meV": [1449, 724, 0, -722, -1433], "mean_distance_from_Si_to_its_6_nearest_O_Å": [1.786, 1.794, 1.802, 1.809, 1.817], "mean_distance_from_Hf_to_its_6_nearest_O_Å": [2.027, 2.035, 2.044, 2.052, 2.061]}, "charge_0": {"change_in_formation_energy_meV": [957, 474, 0, -464, -919], "mean_distance_from_Hf_to_its_6_nearest_O_Å": [2.073, 2.084, 2.094, 2.105, 2.116], "mean_distance_from_Si_to_its_3_nearest_O_Å": [1.701, 1.709, 1.717, 1.725, 1.732]}, "charge_-2": {"change_in_formation_energy_meV": [1698, 889, 0, -1048, -2075], "mean_distance_from_Hf_to_its_3_nearest_O_Å": [1.957, 1.967, 1.978, 1.988, 1.998], "mean_distance_from_Si_to_its_3_nearest_O_Å": [1.895, 1.914, 1.933, 1.951, 1.97]}, "(+2/0)_between_different_centres_above_the_valence_band_eV": [5.676, 5.611, 5.498, 5.3, 5.104], "(0/-2)_above_the_valence_band_eV": [7.77, 7.608, 7.4, 7.108, 6.822]}, "uniaxial_stress_along_[1 0 0]_unless_another_is_named": {"strain_%": [-1.0, 0.0, 1.0], "stress_GPa": [-4.3, 0.0, 4.23], "volume_change_per_unit_strain": 0.53, "band_gap_eV": [8.242, 8.17, 8.053], "rise_of_the_valence_top_beyond_its_mean_slope_meV": [40, 0, 0], "charge_+2": {"direction": ["[1 1 0]", null, "[0 1 0]"], "change_in_formation_energy_meV": [89, 0, -42], "the_same_at_the_conduction_band_meV": [233, 0, -276], "mean_distance_from_Si_to_its_6_nearest_O_Å": [1.799, 1.802, 1.804], "mean_distance_from_Hf_to_its_6_nearest_O_Å": [2.041, 2.044, 2.047]}, "charge_0": {"change_in_formation_energy_meV": [164, 0, -164], "mean_distance_from_Hf_to_its_6_nearest_O_Å": [2.091, 2.094, 2.098], "mean_distance_from_Si_to_its_3_nearest_O_Å": [1.714, 1.717, 1.72]}, "charge_-2": {"change_in_formation_energy_meV": [287, 0, -375], "mean_distance_from_Hf_to_its_3_nearest_O_Å": [1.974, 1.978, 1.981], "mean_distance_from_Si_to_its_3_nearest_O_Å": [1.926, 1.933, 1.94]}, "(+2/0)_between_different_centres_above_the_valence_band_eV": [5.535, 5.498, 5.437], "(0/-2)_above_the_valence_band_eV": [7.461, 7.4, 7.295]}}, "run_times": ["HSE06 relaxation and search for lower states of the perfect supercell, in the DFT code (190 atoms): 35 s on one H200.", "HSE06 relaxation and search for lower states, in the DFT code, 3 runs (190 atoms): 29 to 50 s each on one H100.", "HSE06 relaxations and searches for lower states under strain of the perfect supercell, in the DFT code (190 atoms): 43 s on one H100.", "HSE06 relaxations and searches for lower states under strain of the perfect supercell, in the DFT code, 4 runs (190 atoms): 38 to 74 s each on one H200.", "HSE06 relaxations and searches for lower states under strain, in the DFT code, 3 runs (190 atoms): 172 to 233 s each on one H100.", "DD-r²SCAN relaxation and search for lower states of the perfect supercell, in the DFT code (190 atoms): 36 s on one H200.", "DD-r²SCAN relaxation and search for lower states, in the DFT code, 3 runs (190 atoms): 40 to 61 s each on one H100.", "r²SCAN relaxation and search for lower states of the perfect supercell, in the DFT code (190 atoms): 118 s on 8 vCPUs (AMD EPYC).", "r²SCAN relaxation and search for lower states, in the DFT code, 3 runs (190 atoms): 222 to 281 s each on 8 vCPUs (AMD EPYC 9755)."]}